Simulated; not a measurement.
{"material": "amorphous Si₅₃Al₃₉Ti₈ oxide", "family": "silicate, aluminate and oxynitride glasses", "design": {"Al": 39, "Mg": 0, "Sr": 0, "La": 0, "Y": 0, "Sc": 0, "Ta": 0, "Ti": 8, "nitrogen": 0}, "nominal_atomic_percent": {"Si": 18.89, "Al": 13.9, "Ti": 2.85, "O": 64.35}, "method": "One small cell of this glass, which a learned potential quenched from the melt. r²SCAN in the DFT code relaxed the atoms without spin, in a cell whose volume the potential had set, and HSE06 was run on the result. A gap lies between a cell's highest filled and lowest empty levels at Γ, so tail and defect states count. The formation energy is from the elements' crystals and O₂ and N₂ molecules, with no correction. The quench is many orders of magnitude faster than any real melt's, and the glass has no hydrogen or pores, so a deposited film may be denser or lighter. This composition may crystallise or unmix when it is really melted.", "check_against_measurements": "None of these values has been checked against measurements.", "atoms_in_the_cell": {"Al": 10, "O": 51, "Si": 15, "Ti": 3}, "shows_crystalline_order": false, "formation_energy_ev_per_atom": -2.968, "r2scan_gap_ev": 1.601, "hse06_gap_ev": 3.005, "relaxation": {"converged": true, "steps": 9, "energy_change_ev": -0.255, "largest_force_left_ev_per_angstrom": 0.012}, "structure_from_the_learned_potential": {"cubic_cell_side_angstrom": 10.375, "positions_angstrom": {"Al": [[8.537, 5.401, 7.996], [0.915, 0.656, 0.237], [7.201, 9.878, 8.469], [3.353, 3.496, 1.829], [9.902, 3.653, 10.247], [8.646, 2.271, 7.725], [8.922, 1.41, 2.003], [4.507, 6.339, 5.076], [9.617, 7.312, 2.991], [2.348, 5.205, 9.189]], "O": [[7.182, 1.429, 8.54], [2.788, 4.935, 2.553], [5.058, 7.271, 6.551], [6.223, 1.49, 4.111], [1.716, 7.073, 9.242], [2.112, 10.365, 1.343], [1.294, 5.009, 4.892], [6.839, 4.158, 3.892], [9.212, 7.644, 1.23], [10.362, 0.015, 5.775], [2.352, 2.253, 2.496], [4.081, 5.63, 8.78], [0.76, 6.514, 2.77], [4.7, 1.687, 9.541], [9.447, 6.623, 8.862], [3.14, 8.705, 7.501], [9.907, 1.188, 8.034], [7.228, 5.36, 6.664], [9.738, 8.812, 3.795], [8.306, 2.922, 6.123], [9.65, 5.304, 6.447], [1.26, 7.095, 6.585], [3.224, 2.904, 7.787], [1.616, 10.321, 3.887], [4.861, 9.853, 5.633], [5.774, 6.519, 3.931], [4.337, 2.084, 5.636], [9.016, 3.739, 8.654], [0.634, 9.178, 7.99], [3.037, 6.796, 4.358], [6.569, 3.451, 10.23], [8.257, 10.223, 1.665], [10.056, 2.056, 0.667], [1.948, 1.387, 9.444], [4.502, 4.791, 6.115], [8.806, 4.87, 0.567], [7.639, 2.543, 2.123], [1.592, 4.787, 7.642], [0.841, 4.883, 10.235], [7.666, 9.007, 9.872], [6.561, 5.587, 1.546], [3.121, 3.653, 10.329], [9.752, 1.15, 3.483], [6.965, 5.674, 9.136], [5.619, 9.371, 8.075], [4.007, 0.433, 3.38], [10.232, 9.661, 0.025], [8.404, 9.573, 7.281], [8.387, 6.102, 3.605], [5.004, 3.142, 2.307], [5.688, 3.41, 7.754]], "Si": [[4.648, 8.872, 6.934], [4.358, 3.254, 6.719], [0.021, 10.233, 4.189], [1.981, 5.824, 3.603], [3.192, 2.332, 9.318], [4.842, 0.821, 4.696], [1.709, 8.018, 7.844], [6.353, 2.728, 3.035], [0.931, 5.515, 6.393], [9.911, 10.131, 7.279], [7.216, 4.903, 0.223], [6.026, 2.468, 9.097], [8.806, 9.187, 0.592], [2.506, 0.667, 2.741], [6.857, 5.69, 3.139]], "Ti": [[0.0, 6.596, 10.303], [8.214, 4.507, 5.394], [5.494, 5.721, 7.766]]}}, "structure_relaxed_by_dft": {"cubic_cell_side_angstrom": 10.375, "positions_angstrom": {"Al": [[8.549, 5.393, 7.994], [0.901, 0.634, 0.255], [7.193, 9.821, 8.495], [3.367, 3.51, 1.856], [9.886, 3.65, 10.282], [8.66, 2.26, 7.747], [8.926, 1.401, 2.022], [4.492, 6.332, 5.059], [9.646, 7.361, 2.988], [2.329, 5.191, 9.215]], "O": [[7.186, 1.431, 8.563], [2.817, 4.954, 2.574], [5.068, 7.251, 6.543], [6.24, 1.465, 4.11], [1.712, 7.06, 9.237], [1.982, 10.284, 1.421], [1.32, 4.967, 4.907], [6.935, 4.137, 3.902], [9.277, 7.663, 1.203], [10.29, 0.077, 5.783], [2.358, 2.232, 2.378], [4.076, 5.67, 8.749], [0.754, 6.496, 2.8], [4.693, 1.71, 9.559], [9.431, 6.647, 8.873], [3.147, 8.673, 7.476], [9.911, 1.174, 8.061], [7.256, 5.358, 6.664], [9.828, 8.857, 3.767], [8.299, 2.917, 6.127], [9.667, 5.282, 6.462], [1.263, 7.051, 6.586], [3.222, 2.861, 7.763], [1.662, 0.059, 3.993], [4.83, 9.848, 5.606], [5.757, 6.44, 3.924], [4.329, 2.089, 5.584], [9.016, 3.74, 8.66], [0.644, 9.16, 7.944], [3.011, 6.807, 4.392], [6.553, 3.476, 10.223], [8.283, 10.214, 1.675], [10.041, 2.052, 0.671], [1.966, 1.411, 9.512], [4.479, 4.784, 6.131], [8.785, 4.888, 0.557], [7.627, 2.528, 2.094], [1.588, 4.759, 7.676], [0.812, 4.915, 10.26], [7.616, 8.955, 9.905], [6.544, 5.582, 1.549], [3.122, 3.712, 10.29], [9.785, 1.2, 3.478], [6.952, 5.692, 9.12], [5.603, 9.381, 8.053], [4.022, 0.465, 3.315], [10.183, 9.685, 10.31], [8.402, 9.556, 7.316], [8.387, 6.162, 3.572], [5.022, 3.171, 2.352], [5.676, 3.416, 7.748]], "Si": [[4.649, 8.868, 6.909], [4.35, 3.23, 6.691], [0.057, 10.291, 4.2], [1.979, 5.827, 3.617], [3.192, 2.353, 9.317], [4.832, 0.807, 4.649], [1.713, 8.002, 7.813], [6.372, 2.702, 3.044], [0.951, 5.472, 6.403], [9.905, 10.128, 7.28], [7.197, 4.923, 0.224], [6.028, 2.468, 9.097], [8.794, 9.197, 0.576], [2.485, 0.664, 2.743], [6.887, 5.683, 3.139]], "Ti": [[0.014, 6.639, 10.285], [8.228, 4.49, 5.408], [5.469, 5.687, 7.76]]}}, "run_times": ["a learned potential's quench at 7 K/ps in LAMMPS, 4 melts to a run, 4 runs (401 atoms): 2,670 to 2,719 s each on 4 vCPUs (Intel Xeon).", "a learned potential's quench of 6 small cells in LAMMPS (81 atoms): 213 s on 4 vCPUs (AMD EPYC).", "r²SCAN relaxation, 6 runs (76 to 81 atoms): 21 to 84 s each on 16 vCPUs (AMD EPYC, Intel Xeon).", "r²SCAN single point, 6 runs (76 to 81 atoms): 6 to 17 s each on 16 vCPUs (AMD EPYC, Intel Xeon).", "HSE06 single point, 6 runs (76 to 81 atoms): 15 to 33 s each on 16 vCPUs (AMD EPYC, Intel Xeon)."]}